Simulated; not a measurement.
{"formula": "Ti5MnIr6", "space_group": "Immm", "property": "magnetic ground state among collinear orders", "method": {"name": "r²SCAN", "program": "dft", "known_error": "On metals of V to Ni other than oxides and halides in our tests, it told rightly whether a magnet has a net moment or is an antiferromagnet in 82 of 96, made strong magnets' net moments 14% too large on average, and gave moments to 13 of 22 that have no magnetic order. Its competing phases and elements may have used any of our builds. Put on one zero, their energies agreed within 0.13 meV per atom in nine of ten, but about one magnetic run in fifty ended in another state."}, "notes": ["The moments are spins alone, and a site's is that within a sphere whose radius is about 0.4 of its atom's shortest bond.", "A label such as Ti2 counts that element's sites, in the structure's order.", "The values with spin–orbit coupling rest on a further run, with no atom moved and the spins started along c. All the others leave it out.", "Plain r²SCAN's moments in the antiferromagnetic metals that we tested were about right where the measured ones are large, but 1 to 2 μB too high where those are about 2 μB or less. Plain r²SCAN also gives moments, small or large, to many metals that have no magnetic order."], "caution": "Some of these results are doubtful; see the notes after them.", "structure": {"cell": {"a": 4.169, "b": 6.863, "c": 12.376}, "sites": [["Ti", "2a", 0, 0, 0], ["Ti", "4i", 0, 0, 0.3501], ["Ti", "4j", 0.5, 0, 0.1789], ["Mn", "2d", 0.5, 0, 0.5], ["Ir", "4h", 0, 0.2745, 0.5], ["Ir", "8l", 0, 0.2353, 0.1679]], "relaxed_in": "r²SCAN", "starting_structure": "a guess, made by putting other elements into another crystal's structure, and relaxing or resizing it with learned potentials"}, "values": {"magnetic_order": "antiferromagnetic", "kind_of_order_is_decided_in_this_method": true, "net_moment_μB_per_formula_unit": 0.0, "site_moments_μB": {"Ti2": [0.15, -0.15], "Ti3": [0.06, -0.06], "Mn": [3.82, -3.82], "Ir1": [0.05, -0.05]}, "with_spin_orbit": {"sizes_of_spin_moments_μB": {"Ti": {"from": 0.0, "to": 0.16}, "Mn": 3.8}}, "without_it_on_the_same_k_points": {"sizes_of_spin_moments_μB": {"Ti": {"from": 0.0, "to": 0.16}, "Mn": 3.81}}, "list_of_orders": [{"order": "the ground state's order (spins opposed in none of the Mn–Mn pairs at 4.17 Å, all at 6.89 Å and half at 7.37 Å)", "energy_meV_per_magnetic_atom": -15.3}, {"order": "spins opposed in all of the Mn–Mn pairs at 4.17 Å, all at 6.89 Å and half at 7.37 Å", "energy_meV_per_magnetic_atom": -9.1}, {"order": "parallel spins", "energy_meV_per_magnetic_atom": 0}, {"order": "spins opposed in none of the Mn–Mn pairs at 4.17 Å, none at 6.89 Å and all at 7.37 Å", "energy_meV_per_magnetic_atom": 23}]}, "ground_state": {"method": "r²SCAN", "program": "dft", "energy_above_hull_meV_per_atom": 4}, "notes_on_the_results": {"notes": ["By their coarse meshes of k-points, the list's energies can be several meV off.", "Spins are parallel out to 4.17 Å, and opposed in all of the Mn–Mn pairs at 6.86 Å and in half at 7.38 Å. The spins form alternating (011) layers, 6.0 Å apart.", "This is the lowest state found from five collinear starts. The list's distances and energies, per Mn, are from rougher runs with fewer k-points, on the structure relaxed from parallel spins. With the two compared states relaxed and with the full k-points, this state lies 13.0 meV per Mn below parallel spins. The list leaves out further states, from +69 up."]}}